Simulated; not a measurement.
{"formula": "CaZnP14", "space_group": "Pnma", "property": "effective masses", "method": {"name": "r²SCAN without spin–orbit coupling or phonons, as the bare bands' conductivity masses, averaged over each edge's carriers at 300 K", "program": "The DFT code and BoltzTraP2 26.3.1", "known_error": "In our tests against HSE06 with spin–orbit coupling, r²SCAN's mean masses were 8% off for the electrons of 12 semiconductors and 13% off for the holes of nine, which were mostly too light."}, "notes": ["A carrier's mass is the harmonic mean over directions.", "The distance to the next band is the least at one k-point, among the states within 0.1 eV of the edge.", "A density-of-states mass gives the effective density of states at 300 K, and can lie under the conductivity mass where a band isn't parabolic.", "The calculated cell is nearly 3 copies of a smaller one. That folds the bands, so the next band can be the same one, brought from another wavevector.", "The remaining notes are on the crystal's structure and ground state.", "The gap in r²SCAN is typically 20 to 30% too narrow, by our tests."], "values": {"electron_mass_mₑ": 0.93, "electron_masses_by_direction_mₑ": {"along b": 0.58, "along c": 0.84, "along a": 3.3}, "electron_density_of_states_mass_mₑ": 3.8, "effective_density_of_conduction_states_at_300_K_per_cm3": 1.8e+20, "distance_to_the_next_conduction_band_eV": 0.0, "hole_mass_mₑ": 2.2, "hole_masses_by_direction_mₑ": {"along b": 1.6, "along a": 2.4, "along c": 2.9}, "hole_density_of_states_mass_mₑ": 1.8, "effective_density_of_valence_states_at_300_K_per_cm3": 5.9e+19, "distance_to_the_next_valence_band_eV": 0.01}, "structure": {"cell": {"a": 12.753, "b": 9.818, "c": 10.457}, "sites": [["Ca", "4c", 0.1836, 0.25, 0.0527], ["Zn", "4c", 0.3204, 0.25, 0.4922], ["P", "4c", 0.0533, 0.25, 0.7227], ["P", "4c", 0.1813, 0.25, 0.3392], ["P", "4c", 0.4095, 0.25, 0.9003], ["P", "4c", 0.4726, 0.25, 0.3521], ["P", "8d", 0.0223, 0.0788, 0.8534], ["P", "8d", 0.062, 0.5847, 0.7161], ["P", "8d", 0.0835, 0.0825, 0.4135], ["P", "8d", 0.1478, 0.5533, 0.1236], ["P", "8d", 0.1833, 0.5786, 0.3276]], "relaxed_in": "r²SCAN", "starting_structure": "a guess, made by putting other elements into another crystal's structure, and relaxing or resizing it with learned potentials"}, "ground_state": {"method": "r²SCAN", "program": "dft", "energy_above_hull_meV_per_atom": 4, "magnetic_order": "none"}, "run_times": {"this_property": ["r²SCAN single point with band energies, 7 runs (64 atoms, 8 k-points): from 15 s (bands at 1 k-point) to 3.7 min (bands at 320 k-points) on 16 vCPUs (AMD EPYC), summing to 14 min.", "BoltzTraP2, band interpolation and Boltzmann transport (64 atoms, 20 bands, 590 irreducible k-points): 9 s on 4 vCPUs (AMD EPYC).", "Together these used 3.8 vCPU-hours."]}}